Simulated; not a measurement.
{"series": "The (10-11) films of Re (hcp) with both faces ending in Re that, as cut, lies 0.35 Å above the next layer", "what_changes": "the thickness", "about": "These values are gathered from the members' own records, and the series may have further members that aren't given here. A pair of members is compared in the methods that have both. The methods disagree on it if two put it in opposite orders, each by more than any stated margin, and it's otherwise too close to tell if one is within that margin. Signs are counted likewise. A percentage is null where the mean size is within the margin. Agreement between methods doesn't show that they're right.", "quantities": [{"quantity": "the ballistic conductance per area along [1-210], in 1/(fΩ m²)", "methods_and_checks": ["Plane-wave DFT in VASP, for perfect, free-standing cuts through the crystal, relaxed in r²SCAN in their shortest repeat, and scaled to each other method's lattice. PBEsol+SOC has spin–orbit coupling. Sizes are nominal. The ballistic conductance counts the open channels at 300 K, and isn't a resistivity. It hasn't been checked against measurements."], "members": [{"member": "0.42 nm, of Re4", "note": "In PBEsol+SOC the conductance changes by over half within 0.1 eV of the chemical potential, so a small error in the levels would move it much.", "r²SCAN": 1.2, "PBEsol": 1.46, "RPBE": 1.33, "PBEsol+SOC": 1.15}, {"member": "0.63 nm, of Re6", "r²SCAN": 1.42, "PBEsol": 1.46, "RPBE": 1.41, "PBEsol+SOC": 1.27}, {"member": "1.05 nm, of Re10", "r²SCAN": 1.11, "PBEsol": 1.11, "RPBE": 1.09, "PBEsol+SOC": 0.927}, {"member": "1.90 nm, of Re18", "r²SCAN": 0.948, "PBEsol": 0.981, "RPBE": 0.942, "PBEsol+SOC": 0.819}, {"member": "2.95 nm, of Re28", "r²SCAN": 0.93, "PBEsol": 0.944, "RPBE": 0.918, "PBEsol+SOC": 0.784}], "agreement": {"margin": 0.03, "all methods": {"on_each_member's_sign": {"agree": 5, "disagree": 0}, "on_each_pair's_order": {"agree": 8, "disagree": 0, "too_close_to_tell": 2}}, "PBEsol against r²SCAN": {"on_each_member's_sign": {"agree": 5, "disagree": 0}, "on_each_pair's_order": {"agree": 8, "disagree": 0, "too_close_to_tell": 2}, "mean_difference": 0.0694, "mean_absolute_difference_as_percent_of_the_mean_size": 6.2, "mean_absolute_difference_in_changes_between_members_as_percent_of_their_mean_size": 44.3}, "RPBE against r²SCAN": {"on_each_member's_sign": {"agree": 5, "disagree": 0}, "on_each_pair's_order": {"agree": 9, "disagree": 0, "too_close_to_tell": 1}, "mean_difference": 0.0164, "mean_absolute_difference_as_percent_of_the_mean_size": 3.2, "mean_absolute_difference_in_changes_between_members_as_percent_of_their_mean_size": 24.8}, "PBEsol+SOC against r²SCAN": {"on_each_member's_sign": {"agree": 5, "disagree": 0}, "on_each_pair's_order": {"agree": 9, "disagree": 0, "too_close_to_tell": 1}, "mean_difference": -0.132, "mean_absolute_difference_as_percent_of_the_mean_size": 11.7, "mean_absolute_difference_in_changes_between_members_as_percent_of_their_mean_size": 23.3}}}, {"quantity": "the ballistic conductance per area along [11-2-3], in 1/(fΩ m²)", "methods_and_checks": ["Plane-wave DFT in VASP, for perfect, free-standing cuts through the crystal, relaxed in r²SCAN in their shortest repeat, and scaled to each other method's lattice. PBEsol+SOC has spin–orbit coupling. Sizes are nominal. The ballistic conductance counts the open channels at 300 K, and isn't a resistivity. It hasn't been checked against measurements."], "members": [{"member": "0.42 nm, of Re4", "note": "In PBEsol+SOC the conductance changes by over half within 0.1 eV of the chemical potential, so a small error in the levels would move it much.", "r²SCAN": 0.841, "PBEsol": 0.976, "RPBE": 0.9, "PBEsol+SOC": 0.565}, {"member": "0.63 nm, of Re6", "r²SCAN": 0.846, "PBEsol": 0.926, "RPBE": 0.873, "PBEsol+SOC": 0.762}, {"member": "1.05 nm, of Re10", "r²SCAN": 0.637, "PBEsol": 0.661, "RPBE": 0.641, "PBEsol+SOC": 0.503}, {"member": "1.90 nm, of Re18", "r²SCAN": 0.643, "PBEsol": 0.679, "RPBE": 0.652, "PBEsol+SOC": 0.477}, {"member": "2.95 nm, of Re28", "r²SCAN": 0.684, "PBEsol": 0.695, "RPBE": 0.673, "PBEsol+SOC": 0.491}], "agreement": {"margin": 0.04, "all methods": {"on_each_member's_sign": {"agree": 5, "disagree": 0}, "on_each_pair's_order": {"agree": 6, "disagree": 1, "too_close_to_tell": 3}}, "PBEsol against r²SCAN": {"on_each_member's_sign": {"agree": 5, "disagree": 0}, "on_each_pair's_order": {"agree": 6, "disagree": 0, "too_close_to_tell": 4}, "mean_difference": 0.0572, "mean_absolute_difference_as_percent_of_the_mean_size": 7.8, "mean_absolute_difference_in_changes_between_members_as_percent_of_their_mean_size": 49.4}, "RPBE against r²SCAN": {"on_each_member's_sign": {"agree": 5, "disagree": 0}, "on_each_pair's_order": {"agree": 6, "disagree": 0, "too_close_to_tell": 4}, "mean_difference": 0.0176, "mean_absolute_difference_as_percent_of_the_mean_size": 3.0, "mean_absolute_difference_in_changes_between_members_as_percent_of_their_mean_size": 26.5}, "PBEsol+SOC against r²SCAN": {"on_each_member's_sign": {"agree": 5, "disagree": 0}, "on_each_pair's_order": {"agree": 6, "disagree": 0, "too_close_to_tell": 4}, "mean_difference": -0.171, "mean_absolute_difference_as_percent_of_the_mean_size": 23.4, "mean_absolute_difference_in_changes_between_members_as_percent_of_their_mean_size": 71.9}}}, {"quantity": "the excess energy over the bulk and any surplus element, for the nominal surface, as a mean of both faces, in J/m²", "methods_and_checks": ["Plane-wave DFT in VASP, for perfect, free-standing cuts through the crystal, relaxed in r²SCAN in their shortest repeat, and scaled to each other method's lattice. PBEsol+SOC has spin–orbit coupling. Sizes are nominal. The ballistic conductance counts the open channels at 300 K, and isn't a resistivity. It hasn't been checked against measurements."], "members": [{"member": "0.42 nm, of Re4", "note": "In PBEsol+SOC the conductance changes by over half within 0.1 eV of the chemical potential, so a small error in the levels would move it much.", "r²SCAN": 3.48, "PBEsol": 3.66, "RPBE": 3.08}, {"member": "0.63 nm, of Re6", "r²SCAN": 3.57, "PBEsol": 3.76, "RPBE": 3.17}, {"member": "1.05 nm, of Re10", "r²SCAN": 3.53, "PBEsol": 3.69, "RPBE": 3.11}, {"member": "1.90 nm, of Re18", "r²SCAN": 3.55, "PBEsol": 3.71, "RPBE": 3.13}, {"member": "2.95 nm, of Re28", "r²SCAN": 3.55, "PBEsol": 3.7, "RPBE": 3.13}], "agreement": {"margin": 0.03, "all methods": {"on_each_member's_sign": {"agree": 5, "disagree": 0}, "on_each_pair's_order": {"agree": 4, "disagree": 0, "too_close_to_tell": 6}}, "PBEsol against r²SCAN": {"on_each_member's_sign": {"agree": 5, "disagree": 0}, "on_each_pair's_order": {"agree": 4, "disagree": 0, "too_close_to_tell": 6}, "mean_difference": 0.168, "mean_absolute_difference_as_percent_of_the_mean_size": 4.8, "mean_absolute_difference_in_changes_between_members_as_percent_of_their_mean_size": 50.0}, "RPBE against r²SCAN": {"on_each_member's_sign": {"agree": 5, "disagree": 0}, "on_each_pair's_order": {"agree": 4, "disagree": 0, "too_close_to_tell": 6}, "mean_difference": -0.412, "mean_absolute_difference_as_percent_of_the_mean_size": 11.7, "mean_absolute_difference_in_changes_between_members_as_percent_of_their_mean_size": 30.0}}}]}